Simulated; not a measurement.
{"material": "Fm-3m Ni(100) on Pn-3m SiC₂N₄(100)", "family": "metals on semiconductors and insulators", "design": {"substrate": "SiC2N4", "film": "Ni", "fit": 1}, "method": "Our DFT code. r²SCAN+rVV10 with PAW at 480 eV and a dipole correction, on two stoichiometric slabs that meet at one interface, in vacuum. A metal's slab is about 12 Å thick, and another's about 18 to 22 Å, or less in the densest crystals. The learned potential PET-MAD, with D3, thins the strained film, relaxes each slab's far face, and searches the placings of a few stored endings. It moves a magnetic metal, and some other magnets, only as a whole, and those thin as a usual metal does. For up to three pairs of endings, DFT then relaxes up to 6 Å on each side of the interface, with the rest of the film rigid, and the same atoms of each slab alone. The values are those of the pair with the highest work of separation less the cost of its two cuts, which is the potential's less what the bare slabs gain in DFT. Band edges are the unstrained bulk crystals' in HSE06, plus spin–orbit shifts from r²SCAN in VASP where an element is as heavy as Cu (in a magnet, only with Se, Br, Te or I). They are lined up by the atoms' potentials in each slab's middle, and followed to the interface along any field there. Where a metal's carriers enter r²SCAN's own bands, they are read just behind the relaxed atoms. The crystals were relaxed once beforehand in VASP's r²SCAN+rVV10, and PET-MAD ranked their faces.", "check_against_measurements": {"summary": "The barriers were compared with published measurements on 249 pairs, whatever face was measured and with a pair's two barriers related by its measured gap, and were 0.45 eV off for electrons and 0.53 for holes (root mean square), with the largest misses on wide gaps. Their differences between two substrates under one metal beat predicting none, though for electrons only narrowly without the gaps of over 5 eV, but those between two metals on one substrate didn't: they were 0.44 eV off against 0.38, though 70% of those measured at 0.2 eV or more had the right sign. The works were compared with those of 62 pairs, mostly from liquid drops on ceramics or glass and then raised by 28% (the median by which the solid metals' calculated surface energies exceed their liquids' measured surface tensions), and were 0.76 J/m² too high on average, most of all on nitrides, SiC and diamond, and their differences were worse than predicting none (1.04 against 0.54 J/m²). The dipole is unchecked. Where two metals' barriers were calculated to differ by 0.65 eV or more, the measured difference was typically a third of that, so a ranking of metals is the calculation's, and may not hold in real contacts. The 25 electron barriers that were calculated at 0.6 eV or less, with 1.5 eV or more for holes, were 0.5 eV too low on average. About a fifth of the library was added after this comparison: most of its magnets, ordered alloys and semimetals, every crystal of over 24 atoms, and those with Pr, Nd or a noble gas. Eleven electron barriers with those metals, seven of them Cr's, were then 0.77 eV off, or 0.43 without Cr on BN, which was 2.2 eV too low. Three more were stopped unfinished.", "properties": {"electron barrier": {"bar": "missed, with an error in a change of substrate of 0.63 eV, against a bar of 0.40 and 1.31 for predicting no change", "least_change_taken_as_resolved": "0.65 eV"}, "hole barrier": {"bar": "missed, with an error in a change of substrate of 0.80 eV, against a bar of 0.40 and 1.71 for predicting no change", "least_change_taken_as_resolved": "0.8 eV"}}, "failed": {"a barrier's change between two metals on one substrate": "an error of 0.44 eV, against a bar of 0.40 and 0.38 for predicting no change", "work of separation": "an error in a change of 1.04 J/m², against a bar of 0.45 and 0.54 for predicting no change"}}, "known_limit": "Against measurements of liquid metals on crystals with a gap, this method's works of separation did worse than predicting no change. They are those of ideal, clean faces, and can be many times the measured ones, above all on diamond, SiC and nitrides.", "no_result": "In the learned potential PET-MAD the two crystals' atoms mix at once, so the search found no abrupt interface.", "run_times": ["a step, with no result: 318 s on 16 vCPUs (AMD EPYC).", "r²SCAN+rVV10 potentials and edges of a bulk crystal in our DFT code (14 atoms): 5 s on 16 vCPUs (AMD EPYC).", "HSE06 band edges of a bulk crystal in our DFT code (14 atoms): 7 s on 16 vCPUs (AMD EPYC)."]}